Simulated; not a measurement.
{"series": "Reactions of OsO4 in the gas: [3+2] addition at Os–O", "what_changes": "the other molecule", "about": "These values are gathered from the members' own records, and the series may have further members that aren't given here. A pair of members is compared in the methods that have both. The methods disagree on it if two put it in opposite orders, each by more than any stated margin, and it's otherwise too close to tell if one is within that margin. Signs are counted likewise. A percentage is null where the mean size is within the margin. Agreement between methods doesn't show that they're right.", "quantities": [{"quantity": "the reaction's enthalpy at 298 K, in kJ/mol", "methods_and_checks": ["Single points in def2-TZVPD in PySCF, on ωB97X-D3(BJ) structures (or in a few cases ωB97X-V's) that the learned potential OrbMol-v2 proposed, with harmonic thermal terms. Each is one reaction of free molecules in the gas, which was listed by rule, and the pair may react faster in another way. Against measurements on small molecules, ωB97M-V missed three of our five marks. Its reaction enthalpies are off by 7 kJ/mol on average (8%) in 27 cases with no transition metal, which passed, and by 20 (24%) in 14 with one, which missed. Its 16 rates of abstraction are off threefold on average, which passed. Its 12 other rates are off twentyfold, and their changes between like cases by 106%, which missed. The worst are its only two of transition metals: Ti(NMe2)4 with NH3 is ten million times too slow, for no known reason, and Fe(CO)4 with H2, which changes spin, 20,000 times too fast. Its 20 activation energies are off by 7 kJ/mol (42%), which missed. In that order CCSD(T), which lacks that Ti case, is off by 6%, 16%, elevenfold, eightfold and 21%. Four more cases have no calculated rate. Nearly all the rates are of silanes and germanes, and none is of Mo, W, Ru, Rh or Ir, nor of an exchange between centres, a silylation, an addition to an oxo or a transfer of O."], "members": [{"member": "OsO4 + CH3OH → OsO2(OHCH2O)(OH)", "note": "Its own record has doubts.", "ωB97M-V": -132.1, "PW6B95-D3(BJ)": -94.6, "PBE0-D3(BJ)": -90.1, "r²SCAN-D4": -33.9}, {"member": "OsO4 + CH4 → OsO2(CH3O)(OH)", "note": "Its own record has doubts.", "ωB97M-V": -74.2, "PW6B95-D3(BJ)": -40.1, "PBE0-D3(BJ)": -35.4, "r²SCAN-D4": 23.9}, {"member": "OsO4 + GeH4 → OsO2(GeH3O)(OH)", "note": "Its own record has doubts.", "ωB97M-V": -183.5, "PW6B95-D3(BJ)": -149.4, "PBE0-D3(BJ)": -139.9, "r²SCAN-D4": -86.1}, {"member": "OsO4 + H2 → OsO2(OH)2", "note": "Its own record has doubts.", "ωB97M-V": -168.4, "PW6B95-D3(BJ)": -131.3, "PBE0-D3(BJ)": -128.5, "r²SCAN-D4": -64.8}, {"member": "OsO4 + HCHO → OsO2(HCOO)(OH)", "note": "Its own record has doubts.", "ωB97M-V": -194.3, "PW6B95-D3(BJ)": -157.7, "PBE0-D3(BJ)": -154.2, "r²SCAN-D4": -99.3}, {"member": "OsO4 + NH3 → OsO2(NH2O)(OH)", "note": "Its own record has doubts.", "ωB97M-V": 48.2, "PW6B95-D3(BJ)": 81.7, "PBE0-D3(BJ)": 85.1, "r²SCAN-D4": 141.2}, {"member": "OsO4 + Si2H6 → OsO2(SiH3O)2", "note": "Its own record has doubts.", "ωB97M-V": -319.3, "PW6B95-D3(BJ)": -278.1, "PBE0-D3(BJ)": -252.0, "r²SCAN-D4": -207.4}, {"member": "OsO4 + SiH4 → OsO2(SiH3O)(OH)", "note": "Its own record has doubts.", "ωB97M-V": -238.6, "PW6B95-D3(BJ)": -202.9, "PBE0-D3(BJ)": -192.9, "r²SCAN-D4": -139.2}], "agreement": {"margin": 4.0, "all methods": {"on_each_member's_sign": {"agree": 7, "disagree": 1}, "on_each_pair's_order": {"agree": 28, "disagree": 0}}, "PW6B95-D3(BJ) against ωB97M-V": {"on_each_member's_sign": {"agree": 8, "disagree": 0}, "on_each_pair's_order": {"agree": 28, "disagree": 0}, "mean_difference": 36.2, "mean_absolute_difference_as_percent_of_the_mean_size": 21.3, "mean_absolute_difference_in_changes_between_members_as_percent_of_their_mean_size": 2.2}, "PBE0-D3(BJ) against ωB97M-V": {"on_each_member's_sign": {"agree": 8, "disagree": 0}, "on_each_pair's_order": {"agree": 28, "disagree": 0}, "mean_difference": 44.3, "mean_absolute_difference_as_percent_of_the_mean_size": 26.1, "mean_absolute_difference_in_changes_between_members_as_percent_of_their_mean_size": 7.2}, "r²SCAN-D4 against ωB97M-V": {"on_each_member's_sign": {"agree": 7, "disagree": 1}, "on_each_pair's_order": {"agree": 28, "disagree": 0}, "mean_difference": 99.6, "mean_absolute_difference_as_percent_of_the_mean_size": 58.6, "mean_absolute_difference_in_changes_between_members_as_percent_of_their_mean_size": 5.0}}}, {"quantity": "the enthalpy of the fastest path's highest saddle over the free reactants at 298 K, in kJ/mol", "methods_and_checks": ["Single points in def2-TZVPD in PySCF, on ωB97X-D3(BJ) structures (or in a few cases ωB97X-V's) that the learned potential OrbMol-v2 proposed, with harmonic thermal terms. Each is one reaction of free molecules in the gas, which was listed by rule, and the pair may react faster in another way. Against measurements on small molecules, ωB97M-V missed three of our five marks. Its reaction enthalpies are off by 7 kJ/mol on average (8%) in 27 cases with no transition metal, which passed, and by 20 (24%) in 14 with one, which missed. Its 16 rates of abstraction are off threefold on average, which passed. Its 12 other rates are off twentyfold, and their changes between like cases by 106%, which missed. The worst are its only two of transition metals: Ti(NMe2)4 with NH3 is ten million times too slow, for no known reason, and Fe(CO)4 with H2, which changes spin, 20,000 times too fast. Its 20 activation energies are off by 7 kJ/mol (42%), which missed. In that order CCSD(T), which lacks that Ti case, is off by 6%, 16%, elevenfold, eightfold and 21%. Four more cases have no calculated rate. Nearly all the rates are of silanes and germanes, and none is of Mo, W, Ru, Rh or Ir, nor of an exchange between centres, a silylation, an addition to an oxo or a transfer of O."], "members": [{"member": "OsO4 + CH4 → OsO2(CH3O)(OH)", "note": "Its own record has doubts.", "ωB97M-V": 178.5, "PW6B95-D3(BJ)": 173.7, "PBE0-D3(BJ)": 165.0, "r²SCAN-D4": 165.3}, {"member": "OsO4 + GeH4 → OsO2(GeH3O)(OH)", "note": "Its own record has doubts.", "ωB97M-V": 67.0, "PW6B95-D3(BJ)": 56.4, "PBE0-D3(BJ)": 50.4, "r²SCAN-D4": 51.0}, {"member": "OsO4 + H2 → OsO2(OH)2", "note": "Its own record has doubts.", "ωB97M-V": 100.1, "PW6B95-D3(BJ)": 99.5, "PBE0-D3(BJ)": 88.0, "r²SCAN-D4": 92.1}, {"member": "OsO4 + HCHO → OsO2(HCOO)(OH)", "note": "Its own record has doubts.", "ωB97M-V": 105.2, "PW6B95-D3(BJ)": 90.5, "PBE0-D3(BJ)": 78.9, "r²SCAN-D4": 64.9}, {"member": "OsO4 + NH3 → OsO2(NH2O)(OH)", "note": "Its own record has doubts.", "ωB97M-V": 153.9, "PW6B95-D3(BJ)": 151.7, "PBE0-D3(BJ)": 144.7, "r²SCAN-D4": 147.4}, {"member": "OsO4 + Si2H6 → OsO2(SiH3O)2", "note": "Its own record has doubts.", "ωB97M-V": 67.8, "PW6B95-D3(BJ)": 53.3, "PBE0-D3(BJ)": 60.8, "r²SCAN-D4": 59.1}, {"member": "OsO4 + SiH4 → OsO2(SiH3O)(OH)", "note": "Its own record has doubts.", "ωB97M-V": 72.0, "PW6B95-D3(BJ)": 61.9, "PBE0-D3(BJ)": 55.8, "r²SCAN-D4": 57.1}], "agreement": {"margin": 4.0, "all methods": {"on_each_member's_sign": {"agree": 7, "disagree": 0}, "on_each_pair's_order": {"agree": 18, "disagree": 2, "too_close_to_tell": 1}}, "PW6B95-D3(BJ) against ωB97M-V": {"on_each_member's_sign": {"agree": 7, "disagree": 0}, "on_each_pair's_order": {"agree": 19, "disagree": 1, "too_close_to_tell": 1}, "mean_difference": -8.21, "mean_absolute_difference_as_percent_of_the_mean_size": 7.7, "mean_absolute_difference_in_changes_between_members_as_percent_of_their_mean_size": 13.5}, "PBE0-D3(BJ) against ωB97M-V": {"on_each_member's_sign": {"agree": 7, "disagree": 0}, "on_each_pair's_order": {"agree": 18, "disagree": 2, "too_close_to_tell": 1}, "mean_difference": -14.4, "mean_absolute_difference_as_percent_of_the_mean_size": 13.6, "mean_absolute_difference_in_changes_between_members_as_percent_of_their_mean_size": 14.2}, "r²SCAN-D4 against ωB97M-V": {"on_each_member's_sign": {"agree": 7, "disagree": 0}, "on_each_pair's_order": {"agree": 18, "disagree": 1, "too_close_to_tell": 2}, "mean_difference": -15.4, "mean_absolute_difference_as_percent_of_the_mean_size": 14.5, "mean_absolute_difference_in_changes_between_members_as_percent_of_their_mean_size": 22.9}}}]}